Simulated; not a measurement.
{"formula": "ScHf3Ni4", "space_group": "Pm", "property": "plasma frequency and Fermi velocity", "method": {"name": "r²SCAN", "program": "The DFT code and BoltzTraP2 26.3.1", "known_error": "In our tests on 28 metals, its plasma frequencies missed the measured ones by 13% in the median and were mostly too high, most of all in the magnets Fe and FeSn, at 1.7 and 2.6 times the measured."}, "notes": ["BoltzTraP2 interpolated the bands from 3117 irreducible k-points. The sums over the Fermi surface are at 300 K, without spin–orbit coupling. The plasma frequency is Drude's, unscreened. All electrons are taken to have one mean free path λ, which isn't calculated. Correlations that make electrons heavier are left out."], "values": {"plasma_frequency_eV": 3.1, "rms_fermi_velocity_1e5_m_per_s": 3.02, "resistivity_times_mean_free_path_1e-16_ohm_m2": 16.9, "lowest_plasma_frequency_eV": 2.95, "highest_plasma_frequency_eV": 3.23, "resistivity_times_mean_free_path_along_best_axis_1e-16_ohm_m2": 14.5, "resistivity_times_mean_free_path_along_worst_axis_1e-16_ohm_m2": 19.4}, "structure": {"cell": {"a": 4.967, "b": 4.159, "c": 6.231, "beta": 90.99}, "sites": [["Sc", "1a", 0, 0, 0], ["Hf", "1a", 0.2136, 0, 0.4987], ["Hf", "1b", 0.4987, 0.5, 0.1353], ["Hf", "1b", 0.7114, 0.5, 0.6328], ["Ni", "1a", 0.4973, 0, 0.8558], ["Ni", "1a", 0.707, 0, 0.3526], ["Ni", "1b", 0.0012, 0.5, 0.2886], ["Ni", "1b", 0.2136, 0.5, 0.7714]], "relaxed_in": "r²SCAN", "starting_structure": "a guess, made by putting other elements into another crystal's structure, and relaxing or resizing it with learned potentials"}, "ground_state": {"method": "r²SCAN", "program": "dft", "energy_above_hull_meV_per_atom": 12, "magnetic_order": "none"}, "notes_on_the_results": {"notes": ["The plasma frequency is 3.23 eV at 6° from the normal to the ab plane, 3.11 along b and 2.95 at 6° from a, with a root mean square of 3.10. On their own k-mesh, these sums have 0.65 states per eV and atom at the Fermi level.", "The resistivity times λ is 14.5 × 10⁻¹⁶ Ω m² at 6° from the normal to the ab plane, 17.6 along b and 19.4 at 6° from a, with a harmonic mean of 16.9."]}, "run_times": {"this_property": ["r²SCAN single point with band energies, 9 runs (8 atoms, 336 k-points): from 16 s (bands at 162 k-points) to 51 s (bands at 1,197 k-points) on 16 vCPUs (AMD EPYC), summing to 5.0 min.", "BoltzTraP2, band interpolation and Boltzmann transport, 4 runs (8 atoms, 6 bands): from 4 s (162 irreducible k-points) to 70 s (3,117 irreducible k-points) on 4 vCPUs (AMD EPYC), summing to 89 s.", "Together these used 87 vCPU-minutes."]}}